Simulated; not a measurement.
{"material": "Fm-3m HoTe(100) on Pnma GeS(100)", "family": "metals on semiconductors and insulators", "design": {"substrate": "GeS", "film": "HoTe", "fit": 1}, "method": "One abrupt interface between two stoichiometric slabs in vacuum, at 0 K, with the film strained to the substrate. Indices are on the axes of each space group's standard setting. Each crystal was relaxed beforehand in r²SCAN+rVV10 in VASP. The learned potential PET-MAD ranked its faces and endings, and with D3 chose the arrangement, and but for magnetic metals and some other magnets set the film's thinning and inner displacements and each slab's far face, which DFT holds as they are. r²SCAN+rVV10 in our DFT code (PAW, 480 eV, dipole correction) relaxed up to 6 Å on each side of the interface, and the same atoms of each slab alone, for up to three pairs of endings. The values are those of the pair with the highest work of separation less the cost of its two cuts, which is the potential's less what the bare slabs gain in DFT. Band edges are those of the unstrained bulk crystals in HSE06, plus any spin–orbit shift from r²SCAN in VASP, lined up by the atoms' potentials in each slab's middle, and followed to the interface along any field there.", "check_against_measurements": {"summary": "The barriers were compared with published measurements on 249 pairs, whatever face was measured and with a pair's two barriers related by its measured gap, and were 0.45 eV off for electrons and 0.53 for holes (root mean square), with the largest misses on wide gaps. Their differences between two substrates under one metal beat predicting none, though for electrons only narrowly without the gaps of over 5 eV, but those between two metals on one substrate didn't: they were 0.44 eV off against 0.38, though 70% of those measured at 0.2 eV or more had the right sign. The works were compared with those of 62 pairs, mostly from liquid drops on ceramics or glass and then raised by 28% (the median by which the solid metals' calculated surface energies exceed their liquids' measured surface tensions), and were 0.76 J/m² too high on average, most of all on nitrides, SiC and diamond, and their differences were worse than predicting none (1.04 against 0.54 J/m²). The dipole is unchecked. Where two metals' barriers were calculated to differ by 0.65 eV or more, the measured difference was typically a third of that, so a ranking of metals is the calculation's, and may not hold in real contacts. The 25 electron barriers that were calculated at 0.6 eV or less, with 1.5 eV or more for holes, were 0.5 eV too low on average. About a fifth of the library was added after this comparison: most of its magnets, ordered alloys and semimetals, every crystal of over 24 atoms, and those with Pr, Nd or a noble gas. Eleven electron barriers with those metals, seven of them Cr's, were then 0.77 eV off, or 0.43 without Cr on BN, which was 2.2 eV too low. Three more were stopped unfinished.", "properties": {"electron barrier": {"bar": "missed, with an error in a change of substrate of 0.63 eV, against a bar of 0.40 and 1.31 for predicting no change", "least_change_taken_as_resolved": "0.65 eV"}, "hole barrier": {"bar": "missed, with an error in a change of substrate of 0.80 eV, against a bar of 0.40 and 1.71 for predicting no change", "least_change_taken_as_resolved": "0.8 eV"}}, "failed": {"a barrier's change between two metals on one substrate": "an error of 0.44 eV, against a bar of 0.40 and 0.38 for predicting no change", "work of separation": "an error in a change of 1.04 J/m², against a bar of 0.45 and 0.54 for predicting no change"}}, "known_limit": "Against measurements of liquid metals on crystals with a gap, this method's works of separation did worse than predicting no change. They are those of ideal, clean faces, and can be many times the measured ones, above all on diamond, SiC and nitrides. Where our DFT code holds a lanthanide's 4f shell in the core, it uses pslibrary's PAW files with an added f projector. That projector was set by agreement with VASP, so a repeat in VASP isn't wholly independent.", "warnings": ["The 4f electrons of Ho are held in the core, as for a trivalent atom, by pslibrary's PAW files with an added f projector that was set by agreement with VASP.", "Nothing tests how far the two crystals would react in time, or whether this interface could be grown. Other faces, endings or oxygen contents can give very different values."], "caution": "Some of these results are doubtful; see the notes after them.", "substrate": {"formula": "GeS", "space_group": "Pnma", "lattice_lengths_A": [10.519, 3.602, 4.409], "face": "(100)", "cells_in_the_ending": 1, "outer_planes_before_relaxing": "GeS, GeS at 2.5 Å", "on_the_relaxed_bare_face": "each element's outermost atom lies at a depth of 0.0 Å for Ge and 0.3 Å for S", "hse06_gap_eV": 1.69, "r2scan_rvv10_gap_without_spin_orbit_coupling_eV": 1.3, "spin_orbit_coupling_included": true, "bare_ionisation_energy_eV": 5.16, "bare_electron_affinity_eV": 3.47}, "film": {"formula": "HoTe", "space_group": "Fm-3m", "lattice_lengths_A": [6.089, 6.089, 6.089], "face": "(100)", "cells_in_the_ending": 1, "outer_planes_before_relaxing": "HoTe, HoTe at 3.0 Å", "on_the_relaxed_bare_face": "each element's outermost atom lies at a depth of 0.0 Å for Te and 0.7 Å for Ho", "note": "The lattice lengths are the unstrained crystal's, and the bare levels the strained film's.", "bare_work_function_eV": 3.26}, "fit": "5 cells of HoTe(100) on 6 of GeS(100), with [011] along [001], in 95.3 Å² and 160 atoms; the film is strained by +2.4% and +0.4% in the plane and −0.1% along its normal", "values": {"electron_barrier_eV": 0.27, "hole_barrier_eV": 1.41, "work_of_separation_J_per_m2": 1.01, "shortest_distance_across_A": 2.7, "interface_dipole_eV": -0.49}, "standard_errors": {}, "definitions": {"electron_barrier_eV": "The substrate's conduction edge less the Fermi level.", "hole_barrier_eV": "The Fermi level less the substrate's valence edge.", "work_of_separation_J_per_m2": "The energy to part the interface into two relaxed slabs, with the film still strained.", "shortest_distance_across_A": "The shortest distance between an atom of the substrate and one of the film.", "interface_dipole_eV": "How far joining raises the film's levels against the substrate's, from where a common vacuum level puts them."}, "search": ["the learned potential PET-MAD, with D3's dispersion, relaxed 32 placings, and has a work of separation of 0.79 J/m² for this one", "GeS ends, before relaxing and in one cell of its face, in GeS, GeS at 2.5 Å", "HoTe ends, before relaxing and in one cell of its face, in HoTe, HoTe at 3.0 Å", "the potential has no spin, and was given Y in place of Ho"], "other_endings": [], "bonding": "shortest distance across 2.70 Å (Ho–S, the film's atom first); contacts within 1.17 times their covalent radii and 0.7 Å of both atoms' shortest: Ho–S 10.5 per nm² at 2.70–3.20 Å, Ho–Ge 11.5 per nm² at 2.74–3.06 Å, Te–Ge 1.0 per nm² at 2.91 Å", "structure": {"cell_A": [[0.0, 4.409, 0.0], [-21.612, 0.0, 0.0], [0.0, 0.0, 50.4]], "symbols": "Ge S S Ge Ge S S Ge Ge S S Ge Ge S S Ge Ge S S Ge Ge S S Ge Ge S S Ge Ge S S Ge Ge S S Ge Ge S S Ge Ge S S Ge Ge S S Ge Ge S S Ge Ge S S Ge Ge S S Ge Ge S S Ge Ge S S Ge Ge S S Ge Ge S S Ge Ge S S Ge Ge S S Ge Ge S S Ge Ge S S Ge Ge S S Ge Ge S S Ge Ge S S Ge Ge S S Ge Ge S S Ge Ge S S Ge Ge S S Ge Ho Te Ho Te Ho Te Ho Te Ho Te Ho Te Ho Te Ho Te Ho Te Ho Te Ho Te Ho Te Ho Te Ho Te Ho Te Ho Te Ho Te Ho Te Ho Te Ho Te", "substrate_atoms": 120, "positions_from_the_learned_potential_A": [[-15.31, 2.65, 6.95], [-17.11, 4.25, 7.26], [-15.31, 2.06, 9.29], [-17.11, 0.46, 9.59], [-15.31, 3.83, 12.32], [-17.11, 2.24, 12.61], [-15.31, 0.03, 14.68], [-17.11, 1.63, 14.98], [-15.31, 2.78, 17.58], [-17.11, 4.38, 17.87], [-15.31, 2.17, 19.94], [-17.11, 0.58, 20.24], [-15.31, 3.83, 22.84], [-17.11, 2.24, 23.13], [-15.31, 0.03, 25.2], [-17.11, 1.63, 25.5], [-15.34, 2.94, 28.35], [-17.13, 0.15, 28.4], [-15.23, 2.46, 30.78], [-17.83, 0.23, 30.63], [-11.71, 2.65, 6.95], [-13.51, 4.25, 7.26], [-11.7, 2.06, 9.29], [-13.5, 0.46, 9.59], [-11.71, 3.83, 12.32], [-13.51, 2.24, 12.61], [-11.71, 0.03, 14.68], [-13.51, 1.63, 14.98], [-11.71, 2.78, 17.58], [-13.51, 4.38, 17.87], [-11.71, 2.17, 19.94], [-13.51, 0.58, 20.24], [-11.71, 3.83, 22.84], [-13.51, 2.24, 23.13], [-11.71, 0.03, 25.2], [-13.51, 1.63, 25.5], [-11.75, 2.88, 28.24], [-13.52, 0.19, 28.5], [-11.78, 2.51, 30.72], [-13.47, 0.62, 30.75], [-8.11, 2.65, 6.95], [-9.9, 4.25, 7.26], [-8.1, 2.06, 9.29], [-9.9, 0.46, 9.59], [-8.1, 3.83, 12.32], [-9.91, 2.24, 12.61], [-8.1, 0.03, 14.68], [-9.91, 1.63, 14.98], [-8.1, 2.78, 17.58], [-9.91, 4.38, 17.87], [-8.1, 2.17, 19.94], [-9.91, 0.58, 20.24], [-8.1, 3.83, 22.84], [-9.91, 2.24, 23.13], [-8.1, 0.03, 25.2], [-9.91, 1.63, 25.5], [-8.03, 2.69, 27.74], [-9.87, 4.32, 28.35], [-7.89, 1.82, 30.26], [-9.57, 0.26, 30.63], [-4.5, 2.65, 6.95], [-6.3, 4.25, 7.26], [-4.5, 2.06, 9.29], [-6.3, 0.46, 9.59], [-4.5, 3.83, 12.32], [-6.3, 2.24, 12.61], [-4.5, 0.03, 14.68], [-6.3, 1.63, 14.98], [-4.5, 2.78, 17.58], [-6.3, 4.38, 17.87], [-4.5, 2.17, 19.94], [-6.3, 0.58, 20.24], [-4.5, 3.83, 22.84], [-6.3, 2.24, 23.13], [-4.5, 0.03, 25.2], [-6.3, 1.63, 25.5], [-4.55, 2.51, 28.32], [-6.3, 4.1, 28.51], [-4.46, 1.9, 30.74], [-7.04, 4.15, 30.95], [-0.9, 2.65, 6.95], [-2.7, 4.25, 7.26], [-0.9, 2.06, 9.29], [-2.7, 0.46, 9.59], [-0.9, 3.83, 12.32], [-2.7, 2.24, 12.61], [-0.9, 0.03, 14.68], [-2.7, 1.63, 14.98], [-0.9, 2.78, 17.58], [-2.7, 4.38, 17.87], [-0.9, 2.17, 19.94], [-2.7, 0.58, 20.24], [-0.9, 3.83, 22.84], [-2.7, 2.24, 23.13], [-0.9, 0.03, 25.2], [-2.7, 1.63, 25.5], [-0.93, 2.62, 28.2], [-2.73, 4.22, 28.5], [-0.84, 2.01, 30.64], [-2.61, 0.45, 30.73], [-18.91, 2.65, 6.95], [-20.71, 4.25, 7.26], [-18.91, 2.06, 9.29], [-20.71, 0.46, 9.59], [-18.91, 3.83, 12.32], [-20.71, 2.24, 12.61], [-18.91, 0.03, 14.68], [-20.71, 1.63, 14.98], [-18.91, 2.78, 17.58], [-20.71, 4.38, 17.87], [-18.91, 2.17, 19.94], [-20.71, 0.58, 20.24], [-18.91, 3.83, 22.84], [-20.71, 2.24, 23.13], [-18.91, 0.03, 25.2], [-20.71, 1.63, 25.5], [-18.92, 2.98, 27.56], [-20.79, 4.3, 28.35], [-18.84, 2.36, 30.35], [-20.31, 4.29, 30.67], [-19.9, 1.19, 42.84], [-0.45, 3.39, 43.45], [-0.45, 3.39, 40.34], [-19.9, 1.18, 39.91], [-19.93, 1.21, 36.82], [-0.45, 3.44, 37.03], [-0.59, 3.73, 32.8], [-20.06, 1.51, 33.78], [-15.58, 1.19, 42.84], [-17.74, 3.39, 43.45], [-17.74, 3.39, 40.34], [-15.57, 1.18, 39.91], [-15.58, 1.11, 36.94], [-17.76, 3.36, 37.04], [-17.31, 2.56, 32.56], [-15.5, 0.54, 33.94], [-11.25, 1.19, 42.84], [-13.41, 3.39, 43.45], [-13.41, 3.39, 40.34], [-11.25, 1.18, 39.91], [-11.25, 1.11, 36.91], [-13.41, 3.3, 37.04], [-13.43, 2.84, 32.88], [-11.35, 0.57, 33.91], [-6.93, 1.19, 42.84], [-9.09, 3.39, 43.45], [-9.09, 3.39, 40.34], [-6.93, 1.18, 39.91], [-6.92, 1.21, 36.83], [-9.08, 3.36, 37.05], [-9.49, 2.54, 32.41], [-6.78, 1.66, 33.83], [-2.61, 1.19, 42.84], [-4.77, 3.39, 43.45], [-4.77, 3.39, 40.34], [-2.61, 1.18, 39.91], [-2.61, 1.24, 36.94], [-4.77, 3.44, 37.06], [-4.73, 3.87, 32.71], [-2.65, 1.57, 33.94]], "relaxed_positions_A": [[-15.31, 2.65, 6.95], [-17.11, 4.25, 7.26], [-15.31, 2.06, 9.29], [-17.11, 0.46, 9.59], [-15.31, 3.83, 12.32], [-17.11, 2.24, 12.61], [-15.31, 0.03, 14.68], [-17.11, 1.63, 14.98], [-15.31, 2.78, 17.58], [-17.11, 4.38, 17.87], [-15.31, 2.17, 19.94], [-17.11, 0.58, 20.24], [-15.31, 3.83, 22.84], [-17.11, 2.24, 23.13], [-15.31, 0.03, 25.2], [-17.11, 1.63, 25.5], [-15.3, 2.87, 28.35], [-17.18, 0.05, 28.4], [-15.42, 3.1, 30.75], [-17.16, 0.46, 30.7], [-11.71, 2.65, 6.95], [-13.51, 4.25, 7.26], [-11.7, 2.06, 9.29], [-13.5, 0.46, 9.59], [-11.71, 3.83, 12.32], [-13.51, 2.24, 12.61], [-11.71, 0.03, 14.68], [-13.51, 1.63, 14.98], [-11.71, 2.78, 17.58], [-13.51, 4.38, 17.87], [-11.71, 2.17, 19.94], [-13.51, 0.58, 20.24], [-11.71, 3.83, 22.84], [-13.51, 2.24, 23.13], [-11.71, 0.03, 25.2], [-13.51, 1.63, 25.5], [-11.68, 2.8, 28.21], [-13.46, 0.08, 28.5], [-11.6, 2.38, 30.62], [-13.7, 0.48, 30.75], [-8.11, 2.65, 6.95], [-9.9, 4.25, 7.26], [-8.1, 2.06, 9.29], [-9.9, 0.46, 9.59], [-8.1, 3.83, 12.32], [-9.91, 2.24, 12.61], [-8.1, 0.03, 14.68], [-9.91, 1.63, 14.98], [-8.1, 2.78, 17.58], [-9.91, 4.38, 17.87], [-8.1, 2.17, 19.94], [-9.91, 0.58, 20.24], [-8.1, 3.83, 22.84], [-9.91, 2.24, 23.13], [-8.1, 0.03, 25.2], [-9.91, 1.63, 25.5], [-7.97, 2.83, 27.89], [-9.87, 4.37, 28.24], [-8.06, 1.96, 30.38], [-9.77, 0.44, 30.55], [-4.5, 2.65, 6.95], [-6.3, 4.25, 7.26], [-4.5, 2.06, 9.29], [-6.3, 0.46, 9.59], [-4.5, 3.83, 12.32], [-6.3, 2.24, 12.61], [-4.5, 0.03, 14.68], [-6.3, 1.63, 14.98], [-4.5, 2.78, 17.58], [-6.3, 4.38, 17.87], [-4.5, 2.17, 19.94], [-6.3, 0.58, 20.24], [-4.5, 3.83, 22.84], [-6.3, 2.24, 23.13], [-4.5, 0.03, 25.2], [-6.3, 1.63, 25.5], [-4.59, 2.81, 28.24], [-6.3, 4.34, 28.42], [-4.57, 2.21, 30.73], [-7.37, 4.62, 31.84], [-0.9, 2.65, 6.95], [-2.7, 4.25, 7.26], [-0.9, 2.06, 9.29], [-2.7, 0.46, 9.59], [-0.9, 3.83, 12.32], [-2.7, 2.24, 12.61], [-0.9, 0.03, 14.68], [-2.7, 1.63, 14.98], [-0.9, 2.78, 17.58], [-2.7, 4.38, 17.87], [-0.9, 2.17, 19.94], [-2.7, 0.58, 20.24], [-0.9, 3.83, 22.84], [-2.7, 2.24, 23.13], [-0.9, 0.03, 25.2], [-2.7, 1.63, 25.5], [-0.92, 2.83, 28.24], [-2.73, 4.47, 28.48], [-0.89, 2.33, 30.67], [-2.67, 0.84, 30.65], [-18.91, 2.65, 6.95], [-20.71, 4.25, 7.26], [-18.91, 2.06, 9.29], [-20.71, 0.46, 9.59], [-18.91, 3.83, 12.32], [-20.71, 2.24, 12.61], [-18.91, 0.03, 14.68], [-20.71, 1.63, 14.98], [-18.91, 2.78, 17.58], [-20.71, 4.38, 17.87], [-18.91, 2.17, 19.94], [-20.71, 0.58, 20.24], [-18.91, 3.83, 22.84], [-20.71, 2.24, 23.13], [-18.91, 0.03, 25.2], [-20.71, 1.63, 25.5], [-18.95, 2.83, 27.89], [-20.75, 4.39, 28.4], [-19.14, 2.25, 30.26], [-20.01, 4.49, 30.76], [-19.99, 1.48, 42.73], [-0.54, 3.68, 43.34], [-0.54, 3.68, 40.23], [-19.99, 1.48, 39.8], [-20.01, 1.52, 36.76], [-0.54, 3.74, 37.03], [-0.63, 4.24, 32.66], [-20.25, 2.02, 33.79], [-15.67, 1.48, 42.73], [-17.83, 3.68, 43.34], [-17.83, 3.68, 40.23], [-15.66, 1.48, 39.8], [-15.66, 1.4, 36.78], [-17.84, 3.66, 37.01], [-17.51, 2.59, 32.39], [-15.6, 0.62, 33.84], [-11.35, 1.48, 42.73], [-13.51, 3.68, 43.34], [-13.5, 3.68, 40.23], [-11.34, 1.48, 39.8], [-11.36, 1.4, 36.78], [-13.51, 3.6, 37.06], [-13.47, 2.67, 32.57], [-11.43, 0.62, 33.87], [-7.02, 1.48, 42.73], [-9.18, 3.68, 43.34], [-9.18, 3.68, 40.23], [-7.02, 1.48, 39.8], [-7.01, 1.5, 36.81], [-9.18, 3.66, 37.02], [-9.58, 2.82, 32.46], [-6.7, 2.16, 33.9], [-2.7, 1.48, 42.73], [-4.86, 3.68, 43.34], [-4.86, 3.68, 40.23], [-2.7, 1.48, 39.8], [-2.69, 1.55, 36.85], [-4.84, 3.74, 37.03], [-4.65, 4.29, 32.61], [-2.65, 2.02, 33.87]], "largest_force_eV_per_A": 0.054}, "notes_on_the_results": {"warnings": ["The joined cell has rearranged, moving an atom of Ge in GeS by 1.6 Å and an atom of Ho in HoTe by 1.8 Å, and another search could end elsewhere."]}, "run_times": ["structure search with the learned potential PET-MAD and D3 (160 atoms): 397 s on 16 vCPUs (AMD EPYC).", "r²SCAN+rVV10 potentials and edges of a bulk crystal in our DFT code (8 atoms): 6 s on 16 vCPUs (Intel Xeon).", "HSE06 band edges of a bulk crystal in our DFT code (8 atoms): 6 s on 16 vCPUs (AMD EPYC).", "r²SCAN+rVV10 relaxation of a slab in our DFT code, 4 runs (40 to 160 atoms): 37 to 2,505 s each on 16 vCPUs (AMD EPYC).", "r²SCAN+rVV10 single point of a slab in our DFT code (160 atoms): 168 s on 60 vCPUs (AMD EPYC).", "r²SCAN+rVV10 single point of a slab in our DFT code, 2 runs (40 to 120 atoms): 22 to 129 s each on 16 vCPUs (AMD EPYC)."]}